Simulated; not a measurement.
{"formula": "Rb2Pd3P2", "space_group": "C2", "property": "plasma frequency and Fermi velocity", "method": {"name": "r²SCAN+rVV10", "program": "The DFT code and BoltzTraP2 26.3.1", "known_error": "In our tests on 28 metals, its plasma frequencies missed the measured ones by 13% in the median and were mostly too high, most of all in the magnets Fe and FeSn, at 1.7 and 2.6 times the measured."}, "notes": ["BoltzTraP2 interpolated the bands from 4898 irreducible k-points. The sums over the Fermi surface are at 300 K, without spin–orbit coupling. The plasma frequency is Drude's, unscreened. All electrons are taken to have one mean free path λ, which isn't calculated. Correlations that make electrons heavier are left out."], "values": {"plasma_frequency_eV": 2.81, "rms_fermi_velocity_1e5_m_per_s": 4.18, "resistivity_times_mean_free_path_1e-16_ohm_m2": 28.6, "lowest_plasma_frequency_eV": 0.51, "highest_plasma_frequency_eV": 3.89, "resistivity_times_mean_free_path_along_best_axis_1e-16_ohm_m2": 16.0, "resistivity_times_mean_free_path_along_worst_axis_1e-16_ohm_m2": 482}, "structure": {"cell": {"a": 12.307, "b": 4.396, "c": 6.622, "beta": 100.75}, "sites": [["Rb", "4c", 0.1171, 0, 0.3646], ["Pd", "2a", 0, 0.5488, 0], ["Pd", "4c", 0.1921, 0.8516, 0.9164], ["P", "4c", 0.1345, 0.3489, 0.8476]], "relaxed_in": "r²SCAN+rVV10", "starting_structure": "a guess, made by putting other elements into another crystal's structure, and relaxing or resizing it with learned potentials"}, "ground_state": {"method": "r²SCAN+rVV10", "program": "dft", "energy_above_hull_meV_per_atom": 0, "magnetic_order": "none"}, "notes_on_the_results": {"notes": ["The plasma frequency is 3.89 eV along b, 2.88 along a and 0.51 normal to the ab plane, with a root mean square of 2.81. On their own k-mesh, these sums have 0.43 states per eV and atom at the Fermi level.", "The resistivity times λ is 16.0 × 10⁻¹⁶ Ω m² along b, 24.9 along a and 482 normal to the ab plane, with a harmonic mean of 28.6.", "The remaining notes are on the crystal's structure and ground state.", "The crystal's relaxation began in space group P1 with 7 atoms in the primitive cell, and ended within 0.03 Å of the higher symmetry of space group C2."]}, "run_times": {"this_property": ["r²SCAN+rVV10 single point with band energies, 9 runs (7 atoms, 270 k-points): from 16 s (bands at 218 k-points) to 66 s (bands at 1,633 k-points) on 16 vCPUs (Intel Xeon), summing to 5.8 min.", "BoltzTraP2, band interpolation and Boltzmann transport, 3 runs (7 atoms, 2 bands): from 3 s (218 irreducible k-points) to 9 s (1,586 irreducible k-points) on 4 vCPUs (Intel Xeon), summing to 15 s.", "BoltzTraP2, band interpolation and Boltzmann transport (7 atoms, 2 bands, 4,898 irreducible k-points): 38 s on 32 vCPUs (AMD EPYC).", "Together these used 1.9 vCPU-hours."]}}